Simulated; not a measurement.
{"formula": "AgNb3O8", "space_group": "P2_1/c", "property": "band gap", "method": {"name": "HSE06, without phonons or spin–orbit coupling, but for the values that name the coupling", "program": "dft", "known_error": "In our tests on 25 oxides of early transition metals to which it gave 2 to 4 eV, HSE06 missed the measured gap, mostly an edge of absorption, by 0.4 eV on average, and was usually too wide."}, "notes": ["HSE06's band edges were sought on its k-mesh, at points where the ground state's bands lie at or near their edges, and where its own levels pointed to a narrower gap. So a place that symmetry doesn't fix is usually taken from those bands, and is only rough.", "Coordinates of k are in the reciprocal axes of the conventional cell."], "structure": {"cell": {"a": 7.731, "b": 5.173, "c": 15.772, "beta": 107.23}, "sites": [["Ag", "4e", 0.2243, 0.238, 0.0753], ["Nb", "4e", 0.0126, 0.7326, 0.1676], ["Nb", "4e", 0.2605, 0.7383, 0.4203], ["Nb", "4e", 0.496, 0.2335, 0.3312], ["O", "4e", 0.0266, 0.5383, 0.4013], ["O", "4e", 0.0756, 0.591, 0.7807], ["O", "4e", 0.1442, 0.0435, 0.4409], ["O", "4e", 0.2336, 0.6366, 0.158], ["O", "4e", 0.2908, 0.0842, 0.843], ["O", "4e", 0.3667, 0.6392, 0.5352], ["O", "4e", 0.4272, 0.0665, 0.2225], ["O", "4e", 0.452, 0.5775, 0.8916]], "relaxed_in": "r²SCAN", "starting_structure": "a guess, made by putting other elements into another crystal's structure, and relaxing or resizing it with learned potentials"}, "values": {"band_gap_eV": 3.24, "gap_type": "indirect", "valence_top_at": "zone-boundary point k = (0.5, 0.5, −0.5)", "conduction_bottom_at": "near k = (0.37, 0.17, −0.28)", "least_direct_gap_eV": 3.31, "least_direct_gap_at": "near k = (0.32, 0.24, −0.38)", "band_gap_with_spin_orbit_eV": 3.2}, "ground_state": {"method": "r²SCAN", "program": "dft", "energy_above_hull_meV_per_atom": 0, "band_gap_eV": 2.16, "magnetic_order": "none"}, "notes_on_the_results": {"notes": ["The gap with spin–orbit coupling is HSE06's, less the 0.04 eV that the coupling takes from the gap in r²SCAN on this structure."]}, "run_times": {"this_property": ["HSE06 single point with band energies (48 atoms, 18 k-points, bands at 9 k-points): 2.1 min on 32 vCPUs (Intel Xeon).", "r²SCAN+SOC single point with band energies (48 atoms, 18 k-points, with a search for the band edges over many further k-points): 95 s on 16 vCPUs (Intel Xeon).", "Together these used 91 vCPU-minutes.", "Of these, the runs added for a study of the band edges with spin–orbit coupling (methods run: r²SCAN+SOC) used 25 vCPU-minutes.", "A calculation may also rest on runs that weren't added for it."]}}